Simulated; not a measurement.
{"material": "P6₃/mmc MoSe₂(0001) on C2/m AlNbO₄(001)", "family": "junctions of semiconductors and insulators", "design": {"substrate": "AlNbO4", "film": "MoSe2", "fit": 1}, "method": "One abrupt interface between two stoichiometric slabs in vacuum, at 0 K, with the film strained to the substrate. Indices are on the axes of each space group's standard setting. Each crystal was relaxed beforehand in r²SCAN+rVV10 in VASP. The learned potential PET-MAD ranked its faces and endings, and with D3 chose the arrangement, and but for magnetic metals and some other magnets set the film's thinning and inner displacements and each slab's far face, which DFT holds as they are. r²SCAN+rVV10 in our DFT code (PAW, 480 eV, dipole correction) relaxed up to 6 Å on each side of the interface, and the same atoms of each slab alone, for up to three pairs of endings. The values are those of the pair with the highest work of separation less the cost of its two cuts, which is the potential's less what the bare slabs gain in DFT. Band edges are those of the unstrained bulk crystals in HSE06, plus any spin–orbit shift from r²SCAN in VASP, lined up by the atoms' potentials in each slab's middle, and followed to the interface along any field there.", "check_against_measurements": {"summary": "The valence offsets were compared with published measurements on 103 pairs, whatever face was measured, and the conduction offsets on 40, many of them derived from measured gaps. They were 0.91 and 0.93 eV off (root mean square). Half of the valence offsets were within 0.38 eV, but 19 missed by over 1 eV, and the worst by 3.9 eV. Sorted afterwards, those with a face that is said to be made neutral by a partly filled plane, or with a warning of a field, did no better than predicting no change, and those with a gap of over 6 eV were about 1.2 eV off. The work and the dipole are unchecked. About a fifth of the library was added after this comparison: most of its magnets, ordered alloys and semimetals, every crystal of over 24 atoms, and those with Pr, Nd or a noble gas.", "properties": {"valence offset": {"bar": "missed, with a mean error in a change of 0.92 eV, against a bar of 0.35 and 1.76 for predicting no change", "least_change_taken_as_resolved": "0.95 eV"}, "conduction offset": {"bar": "missed, with a mean error in a change of 0.70 eV, against a bar of 0.35 and 1.42 for predicting no change", "least_change_taken_as_resolved": "0.95 eV"}}}, "known_limit": "Our DFT code often warns that a k-mesh, which is shifted off Γ, lacks the crystal's symmetry. For 107 bulk crystals with that warning, the HSE06 gaps were within 0.1 eV of VASP's. Its effect on the slabs is untested.", "warnings": ["Nothing tests how far the two crystals would react in time, or whether this interface could be grown. Other faces, endings or oxygen contents can give very different values."], "caution": "Some of these results are doubtful; see the notes after them.", "substrate": {"formula": "AlNbO4", "space_group": "C2/m", "lattice_lengths_A": [12.107, 3.755, 6.469], "face": "(001)", "cells_in_the_ending": 1, "outer_planes_before_relaxing": "AlO₂, NbO at 0.5 Å, O at 2.1 Å, O at 2.4 Å", "on_the_relaxed_bare_face": "each element's outermost atom lies at a depth of 0.0 Å for O, 0.4 Å for Al and 0.6 Å for Nb", "hse06_gap_eV": 5.12, "r2scan_rvv10_gap_without_spin_orbit_coupling_eV": 4.04, "spin_orbit_coupling_included": true, "bare_ionisation_energy_eV": 8.36, "bare_electron_affinity_eV": 3.25}, "film": {"formula": "MoSe2", "space_group": "P6_3/mmc", "lattice_lengths_A": [3.31, 3.31, 13.126], "face": "(0001)", "cells_in_the_ending": 1, "outer_planes_before_relaxing": "Se, Mo at 1.7 Å", "on_the_relaxed_bare_face": "each element's outermost atom lies at a depth of 0.0 Å for Se and 1.7 Å for Mo", "note": "The lattice lengths are the unstrained crystal's, and the bare levels the strained film's.", "hse06_gap_eV": 1.4, "r2scan_rvv10_gap_without_spin_orbit_coupling_eV": 1.0, "spin_orbit_coupling_included": true, "bare_ionisation_energy_eV": 5.3, "bare_electron_affinity_eV": 3.89}, "fit": "10 cells of MoSe₂(0001) on 4 of AlNbO₄(001), with [1-210] along [1-10], in 90.9 Å² and 264 atoms; the film is strained by +0.3% and −4.5% in the plane and +1.4% along its normal", "values": {"valence_offset_eV": 3.02, "conduction_offset_eV": -0.7, "work_of_separation_J_per_m2": 0.39, "shortest_distance_across_A": 3.21, "interface_dipole_eV": -0.05, "alignment": "straddling (type I), with the lower conduction edge in MoSe₂ and the higher valence edge in MoSe₂"}, "standard_errors": {}, "definitions": {"valence_offset_eV": "The film's valence edge less the substrate's.", "conduction_offset_eV": "The film's conduction edge less the substrate's.", "work_of_separation_J_per_m2": "The energy to part the interface into two relaxed slabs, with the film still strained.", "shortest_distance_across_A": "The shortest distance between an atom of the substrate and one of the film.", "interface_dipole_eV": "How far joining raises the film's levels against the substrate's, from where a common vacuum level puts them."}, "search": ["the learned potential PET-MAD, with D3's dispersion, relaxed 32 placings, and has a work of separation of 0.41 J/m² for this one", "AlNbO₄ ends, before relaxing and in one cell of its face, in AlO₂, NbO at 0.5 Å, O at 2.1 Å, O at 2.4 Å", "MoSe₂ ends, before relaxing and in one cell of its face, in Se, Mo at 1.7 Å"], "other_endings": [], "bonding": "shortest distance across 3.21 Å (Se–O, the film's atom first); contacts within 1.17 times their covalent radii and 0.7 Å of both atoms' shortest: none", "structure": {"cell_A": [[1.877, 6.054, 0.0], [-13.142, 6.054, 0.0], [0.0, 0.0, 57.6]], "symbols": "O O Al O Nb O O Nb O Al O O O O Al O Nb O O Nb O Al O O O O Al O Nb O O Nb O Al O O O O Al O Nb O O Nb O Al O O O O Al O Nb O O Nb O Al O O O O Al O Nb O O Nb O Al O O O O Al O Nb O O Nb O Al O O O O Al O Nb O O Nb O Al O O O O Al O Nb O O Nb O Al O O O O Al O Nb O O Nb O Al O O O O Al O Nb O O Nb O Al O O O O Al O Nb O O Nb O Al O O Se Mo Se Se Mo Se Se Mo Se Se Mo Se Se Mo Se Se Mo Se Se Mo Se Se Mo Se Se Mo Se Se Mo Se Se Mo Se Se Mo Se Se Mo Se Se Mo Se Se Mo Se Se Mo Se Se Mo Se Se Mo Se Se Mo Se Se Mo Se Se Mo Se Se Mo Se Se Mo Se Se Mo Se Se Mo Se Se Mo Se Se Mo Se Se Mo Se Se Mo Se Se Mo Se Se Mo Se Se Mo Se Se Mo Se Se Mo Se Se Mo Se Se Mo Se Se Mo Se Se Mo Se Se Mo Se Se Mo Se", "substrate_atoms": 144, "positions_from_the_learned_potential_A": [[-7.51, 8.1, 7.25], [-9.39, 10.33, 7.38], [-7.51, 9.89, 7.63], [-9.39, 5.83, 7.51], [-7.51, 6.36, 7.9], [-7.51, 9.79, 9.42], [-7.51, 6.49, 9.69], [-7.51, 9.94, 11.2], [-9.39, 10.46, 11.4], [-7.51, 6.34, 11.54], [-9.39, 6.0, 11.76], [-7.51, 8.17, 11.79], [-7.51, 10.1, 13.49], [-7.51, 6.23, 13.52], [-9.39, 5.88, 13.73], [-9.39, 7.81, 13.9], [-7.51, 8.34, 14.1], [-9.39, 5.72, 15.56], [-7.51, 8.48, 15.89], [-9.39, 5.86, 17.34], [-7.51, 6.39, 17.55], [-7.51, 8.32, 17.72], [-9.39, 7.97, 17.93], [-7.51, 10.15, 17.96], [-9.39, 6.04, 19.66], [-7.51, 8.2, 19.69], [-9.39, 7.86, 19.91], [-9.39, 9.8, 20.04], [-7.51, 10.32, 20.24], [-9.38, 7.73, 21.77], [-9.39, 4.4, 22.02], [-9.37, 7.86, 23.55], [-7.49, 8.39, 23.96], [-7.5, 10.36, 23.81], [-9.39, 9.95, 24.04], [-9.38, 6.11, 24.19], [-3.76, 8.1, 7.25], [-7.51, 4.27, 7.38], [-5.63, 3.84, 7.63], [-5.63, 5.83, 7.51], [-3.76, 6.36, 7.9], [-5.63, 3.74, 9.42], [-3.76, 6.49, 9.69], [-5.64, 3.88, 11.2], [-7.51, 4.41, 11.4], [-3.75, 6.34, 11.54], [-5.63, 6.0, 11.76], [-3.76, 8.17, 11.79], [-5.63, 4.05, 13.49], [-3.75, 6.23, 13.52], [-5.63, 5.88, 13.73], [-5.63, 7.81, 13.9], [-3.75, 8.34, 14.1], [-5.63, 5.72, 15.56], [-3.75, 8.48, 15.89], [-5.63, 5.86, 17.34], [-3.75, 6.39, 17.55], [-3.75, 8.32, 17.72], [-5.63, 7.97, 17.93], [-5.63, 4.1, 17.96], [-5.63, 6.04, 19.66], [-3.77, 8.21, 19.68], [-5.64, 7.86, 19.91], [-7.51, 3.75, 20.04], [-5.63, 4.27, 20.23], [-5.63, 7.73, 21.77], [-5.62, 4.42, 22.02], [-5.62, 7.87, 23.55], [-3.74, 8.4, 23.94], [-5.62, 4.32, 23.8], [-7.5, 3.91, 24.05], [-5.59, 6.12, 24.19], [-11.27, 8.1, 7.25], [0.0, 4.27, 7.38], [-11.26, 9.89, 7.63], [-11.26, 11.88, 7.51], [-11.27, 6.36, 7.9], [-11.27, 9.79, 9.42], [-11.27, 6.49, 9.69], [-11.27, 9.94, 11.2], [-0.0, 4.41, 11.4], [-11.26, 6.34, 11.54], [-11.26, 12.05, 11.76], [-11.27, 8.17, 11.79], [-11.26, 10.1, 13.49], [-11.26, 6.23, 13.52], [-11.26, 11.93, 13.73], [-0.0, 1.76, 13.9], [-11.26, 8.34, 14.1], [-11.26, 11.77, 15.56], [-11.26, 8.48, 15.89], [-11.26, 11.92, 17.34], [-11.26, 6.39, 17.55], [-11.26, 8.32, 17.72], [0.0, 1.92, 17.93], [-11.26, 10.15, 17.96], [-11.27, 12.09, 19.66], [-11.27, 8.21, 19.69], [-0.0, 1.81, 19.9], [0.0, 3.75, 20.04], [-11.26, 10.32, 20.24], [0.0, 1.66, 21.76], [-11.25, 10.45, 22.02], [0.01, 1.8, 23.54], [-11.25, 8.37, 23.96], [-11.26, 10.35, 23.82], [0.01, 3.89, 24.08], [0.0, 0.05, 24.17], [-1.88, 2.04, 7.25], [-3.75, 4.27, 7.38], [-1.88, 3.84, 7.63], [-1.88, 5.83, 7.51], [-0.0, 6.36, 7.9], [-1.88, 3.74, 9.42], [-0.0, 6.49, 9.69], [-1.88, 3.88, 11.2], [-3.76, 4.41, 11.4], [-0.0, 6.34, 11.54], [-1.88, 6.0, 11.76], [-1.88, 2.11, 11.79], [-1.88, 4.05, 13.49], [-0.0, 6.23, 13.52], [-1.88, 5.88, 13.73], [-3.75, 1.76, 13.9], [-1.88, 2.28, 14.1], [-1.88, 5.72, 15.56], [-1.88, 2.42, 15.89], [-1.88, 5.86, 17.34], [-0.0, 6.39, 17.55], [-1.88, 2.27, 17.72], [-3.75, 1.92, 17.93], [-1.88, 4.1, 17.96], [-1.88, 6.04, 19.65], [-1.88, 2.16, 19.69], [-3.76, 1.81, 19.9], [-3.75, 3.75, 20.04], [-1.87, 4.27, 20.23], [-1.86, 7.73, 21.76], [-1.87, 4.41, 22.01], [-3.75, 1.81, 23.55], [-1.86, 2.32, 23.93], [-1.86, 4.31, 23.8], [-3.73, 3.91, 24.05], [-1.86, 6.12, 24.19], [-6.06, 3.51, 50.35], [-7.86, 4.12, 48.67], [-6.06, 3.51, 47.0], [-7.88, 4.09, 43.69], [-6.09, 3.48, 42.01], [-7.88, 4.09, 40.33], [-6.07, 3.49, 37.04], [-7.87, 4.1, 35.36], [-6.07, 3.49, 33.68], [-6.66, 5.21, 30.45], [-4.85, 4.59, 28.79], [-6.65, 5.2, 27.09], [-0.61, 1.69, 50.35], [-2.41, 2.3, 48.67], [-0.62, 1.69, 47.0], [-2.44, 2.28, 43.69], [-0.64, 1.67, 42.01], [-2.44, 2.28, 40.33], [-0.63, 1.68, 37.04], [-2.42, 2.28, 35.36], [-0.63, 1.68, 33.68], [-1.19, 3.4, 30.45], [0.6, 2.8, 28.77], [-1.22, 3.4, 27.12], [-1.93, 7.14, 50.35], [-3.73, 7.75, 48.67], [-1.93, 7.14, 47.0], [-3.75, 7.72, 43.69], [-1.96, 7.12, 42.01], [-3.75, 7.72, 40.33], [-1.94, 7.12, 37.04], [-3.74, 7.73, 35.36], [-1.94, 7.12, 33.68], [-4.4, 2.78, 30.46], [-2.6, 2.17, 28.79], [-4.39, 2.76, 27.12], [-5.12, 6.54, 50.35], [-6.92, 7.14, 48.67], [-5.12, 6.53, 47.0], [-6.95, 7.12, 43.69], [-5.15, 6.51, 42.01], [-6.95, 7.12, 40.33], [-5.13, 6.52, 37.04], [-6.93, 7.13, 35.36], [-5.13, 6.52, 33.68], [-5.72, 8.23, 30.44], [-3.91, 7.61, 28.78], [-5.7, 8.22, 27.1], [-11.5, 5.32, 50.35], [1.72, 5.93, 48.67], [-11.51, 5.32, 47.0], [1.69, 5.91, 43.69], [-9.65, 11.35, 42.01], [1.69, 5.91, 40.33], [-11.52, 5.31, 37.04], [1.71, 5.92, 35.36], [-11.52, 5.31, 33.68], [-12.09, 7.03, 30.44], [-10.3, 6.42, 28.76], [-12.1, 7.04, 27.1], [0.32, 4.72, 50.35], [-1.48, 5.33, 48.67], [0.32, 4.72, 47.0], [-1.5, 5.3, 43.69], [0.3, 4.69, 42.01], [-1.5, 5.3, 40.33], [0.31, 4.7, 37.04], [-1.49, 5.31, 35.36], [0.31, 4.7, 33.68], [-0.25, 6.42, 30.46], [1.53, 5.82, 28.77], [-0.27, 6.42, 27.1], [-2.87, 4.11, 50.35], [-4.67, 4.72, 48.67], [-2.87, 4.11, 47.0], [-4.69, 4.7, 43.69], [-2.9, 4.09, 42.01], [-4.69, 4.7, 40.33], [-2.88, 4.1, 37.04], [-4.68, 4.7, 35.36], [-2.88, 4.1, 33.68], [-3.45, 5.81, 30.46], [-1.66, 5.21, 28.79], [-3.46, 5.81, 27.1], [-7.37, 8.96, 50.35], [-9.17, 9.56, 48.67], [-7.38, 8.96, 47.0], [-9.2, 9.54, 43.69], [-7.4, 8.93, 42.01], [-9.2, 9.54, 40.33], [-7.39, 8.94, 37.04], [-9.18, 9.55, 35.36], [-7.39, 8.94, 33.68], [-9.85, 4.61, 30.43], [-8.04, 3.99, 28.77], [-9.84, 4.6, 27.08], [-10.56, 8.35, 50.35], [0.78, 2.91, 48.67], [-10.57, 8.35, 47.0], [0.75, 2.88, 43.69], [-10.59, 8.33, 42.01], [0.75, 2.88, 40.33], [-10.58, 8.33, 37.04], [0.77, 2.89, 35.36], [-10.58, 8.33, 33.68], [-11.15, 10.06, 30.44], [-9.36, 9.45, 28.76], [-11.17, 10.07, 27.08], [-8.31, 5.93, 50.35], [-10.11, 6.54, 48.67], [-8.32, 5.93, 47.0], [-10.14, 6.51, 43.69], [-8.34, 5.91, 42.01], [-10.14, 6.51, 40.33], [-8.32, 5.91, 37.04], [-10.12, 6.52, 35.36], [-8.33, 5.91, 33.68], [-8.91, 7.63, 30.43], [-7.11, 7.02, 28.76], [-8.91, 7.64, 27.08]], "relaxed_positions_A": [[-7.51, 8.1, 7.25], [-9.39, 10.33, 7.38], [-7.51, 9.89, 7.63], [-9.39, 5.83, 7.51], [-7.51, 6.36, 7.9], [-7.51, 9.79, 9.42], [-7.51, 6.49, 9.69], [-7.51, 9.94, 11.2], [-9.39, 10.46, 11.4], [-7.51, 6.34, 11.54], [-9.39, 6.0, 11.76], [-7.51, 8.17, 11.79], [-7.51, 10.1, 13.49], [-7.51, 6.23, 13.52], [-9.39, 5.88, 13.73], [-9.39, 7.81, 13.9], [-7.51, 8.34, 14.1], [-9.39, 5.72, 15.56], [-7.51, 8.48, 15.89], [-9.39, 5.86, 17.34], [-7.51, 6.39, 17.55], [-7.51, 8.32, 17.72], [-9.39, 7.97, 17.93], [-7.51, 10.15, 17.96], [-9.39, 6.03, 19.65], [-7.51, 8.2, 19.69], [-9.39, 7.86, 19.92], [-9.39, 9.79, 20.04], [-7.51, 10.31, 20.24], [-9.39, 7.72, 21.76], [-9.4, 4.39, 22.02], [-9.39, 7.85, 23.55], [-7.51, 8.38, 23.94], [-7.52, 10.35, 23.83], [-9.4, 9.93, 24.05], [-9.4, 6.1, 24.17], [-3.76, 8.1, 7.25], [-7.51, 4.27, 7.38], [-5.63, 3.84, 7.63], [-5.63, 5.83, 7.51], [-3.76, 6.36, 7.9], [-5.63, 3.74, 9.42], [-3.76, 6.49, 9.69], [-5.64, 3.88, 11.2], [-7.51, 4.41, 11.4], [-3.75, 6.34, 11.54], [-5.63, 6.0, 11.76], [-3.76, 8.17, 11.79], [-5.63, 4.05, 13.49], [-3.75, 6.23, 13.52], [-5.63, 5.88, 13.73], [-5.63, 7.81, 13.9], [-3.75, 8.34, 14.1], [-5.63, 5.72, 15.56], [-3.75, 8.48, 15.89], [-5.63, 5.86, 17.34], [-3.75, 6.39, 17.55], [-3.75, 8.32, 17.72], [-5.63, 7.97, 17.93], [-5.63, 4.1, 17.96], [-5.63, 6.04, 19.65], [-3.76, 8.2, 19.69], [-5.63, 7.86, 19.92], [-7.51, 3.74, 20.04], [-5.63, 4.26, 20.24], [-5.63, 7.72, 21.77], [-5.63, 4.41, 22.02], [-5.63, 7.86, 23.56], [-3.75, 8.39, 23.93], [-5.63, 4.31, 23.81], [-7.51, 3.89, 24.05], [-5.62, 6.11, 24.18], [-11.27, 8.1, 7.25], [0.0, 4.27, 7.38], [-11.26, 9.89, 7.63], [-11.26, 11.88, 7.51], [-11.27, 6.36, 7.9], [-11.27, 9.79, 9.42], [-11.27, 6.49, 9.69], [-11.27, 9.94, 11.2], [-0.0, 4.41, 11.4], [-11.26, 6.34, 11.54], [-11.26, 12.05, 11.76], [-11.27, 8.17, 11.79], [-11.26, 10.1, 13.49], [-11.26, 6.23, 13.52], [-11.26, 11.93, 13.73], [0.0, 1.76, 13.9], [-11.26, 8.34, 14.1], [-11.26, 11.77, 15.56], [-11.26, 8.48, 15.89], [-11.26, 11.92, 17.34], [-11.26, 6.39, 17.55], [-11.26, 8.32, 17.72], [0.0, 1.92, 17.93], [-11.26, 10.15, 17.96], [-11.27, 12.09, 19.65], [-11.26, 8.2, 19.69], [0.0, 1.8, 19.91], [-0.0, 3.73, 20.04], [-11.27, 10.31, 20.24], [-0.0, 1.66, 21.75], [-11.27, 10.44, 22.03], [-0.01, 1.78, 23.54], [-11.27, 8.36, 23.93], [-11.28, 10.34, 23.83], [-0.01, 3.87, 24.05], [-0.02, 0.04, 24.17], [-1.88, 2.04, 7.25], [-3.75, 4.27, 7.38], [-1.88, 3.84, 7.63], [-1.88, 5.83, 7.51], [-0.0, 6.36, 7.9], [-1.88, 3.74, 9.42], [-0.0, 6.49, 9.69], [-1.88, 3.88, 11.2], [-3.76, 4.41, 11.4], [0.0, 6.34, 11.54], [-1.88, 6.0, 11.76], [-1.88, 2.11, 11.79], [-1.88, 4.05, 13.49], [0.0, 6.23, 13.52], [-1.88, 5.88, 13.73], [-3.75, 1.76, 13.9], [-1.88, 2.28, 14.1], [-1.88, 5.72, 15.56], [-1.88, 2.42, 15.89], [-1.88, 5.86, 17.34], [0.0, 6.39, 17.55], [-1.88, 2.27, 17.72], [-3.75, 1.92, 17.93], [-1.88, 4.1, 17.96], [-1.88, 6.03, 19.65], [-1.88, 2.15, 19.69], [-3.76, 1.8, 19.91], [-3.76, 3.74, 20.04], [-1.88, 4.26, 20.24], [-1.88, 7.72, 21.76], [-1.88, 4.4, 22.02], [-3.76, 1.79, 23.55], [-1.88, 2.31, 23.92], [-1.88, 4.3, 23.81], [-3.75, 3.89, 24.05], [-1.88, 6.1, 24.19], [-6.06, 3.48, 50.46], [-7.86, 4.09, 48.78], [-6.06, 3.48, 47.11], [-7.88, 4.07, 43.8], [-6.09, 3.46, 42.12], [-7.88, 4.07, 40.44], [-6.07, 3.47, 37.15], [-7.87, 4.07, 35.46], [-6.07, 3.47, 33.78], [-6.66, 5.21, 30.43], [-4.86, 4.59, 28.77], [-6.65, 5.19, 27.08], [-0.61, 1.67, 50.46], [-2.41, 2.28, 48.78], [-0.62, 1.67, 47.11], [-2.44, 2.25, 43.8], [-0.64, 1.64, 42.12], [-2.44, 2.25, 40.44], [-0.63, 1.65, 37.15], [-2.42, 2.26, 35.46], [-0.63, 1.65, 33.78], [-1.2, 3.4, 30.44], [0.59, 2.79, 28.75], [-1.23, 3.4, 27.09], [-1.93, 7.12, 50.46], [-3.73, 7.72, 48.78], [-1.93, 7.11, 47.11], [-3.75, 7.7, 43.8], [-1.96, 7.09, 42.12], [-3.75, 7.7, 40.44], [-1.94, 7.1, 37.15], [-3.74, 7.71, 35.46], [-1.94, 7.1, 33.78], [-4.4, 2.78, 30.45], [-2.6, 2.17, 28.78], [-4.4, 2.77, 27.1], [-5.12, 6.51, 50.46], [-6.92, 7.12, 48.78], [-5.12, 6.51, 47.11], [-6.94, 7.09, 43.8], [-5.15, 6.49, 42.12], [-6.94, 7.09, 40.44], [-5.13, 6.49, 37.15], [-6.93, 7.1, 35.46], [-5.13, 6.49, 33.78], [-5.73, 8.23, 30.43], [-3.92, 7.61, 28.77], [-5.7, 8.22, 27.07], [-11.5, 5.3, 50.46], [1.72, 5.91, 48.78], [-11.51, 5.3, 47.11], [1.69, 5.88, 43.8], [-9.65, 11.33, 42.12], [1.69, 5.88, 40.44], [-11.52, 5.28, 37.15], [1.71, 5.89, 35.46], [-11.52, 5.28, 33.78], [-12.09, 7.03, 30.42], [-10.3, 6.42, 28.73], [-12.1, 7.04, 27.07], [0.33, 4.69, 50.46], [-1.47, 5.3, 48.78], [0.32, 4.69, 47.11], [-1.5, 5.28, 43.8], [0.3, 4.67, 42.12], [-1.5, 5.28, 40.44], [0.31, 4.68, 37.15], [-1.48, 5.29, 35.46], [0.31, 4.68, 33.78], [-0.26, 6.42, 30.45], [1.53, 5.82, 28.75], [-0.27, 6.43, 27.08], [-2.87, 4.09, 50.46], [-4.67, 4.7, 48.78], [-2.87, 4.09, 47.11], [-4.69, 4.67, 43.8], [-2.89, 4.06, 42.12], [-4.69, 4.67, 40.44], [-2.88, 4.07, 37.15], [-4.68, 4.68, 35.46], [-2.88, 4.07, 33.78], [-3.46, 5.81, 30.45], [-1.67, 5.21, 28.77], [-3.47, 5.81, 27.09], [-7.37, 8.93, 50.46], [-9.17, 9.54, 48.78], [-7.38, 8.93, 47.11], [-9.2, 9.52, 43.8], [-7.4, 8.91, 42.12], [-9.2, 9.52, 40.44], [-7.38, 8.91, 37.15], [-9.18, 9.52, 35.46], [-7.39, 8.91, 33.78], [-9.85, 4.61, 30.42], [-8.04, 3.99, 28.75], [-9.83, 4.6, 27.06], [-10.56, 8.33, 50.46], [0.78, 2.88, 48.78], [-10.57, 8.33, 47.11], [0.75, 2.86, 43.8], [-10.59, 8.3, 42.12], [0.75, 2.86, 40.44], [-10.58, 8.31, 37.15], [0.77, 2.86, 35.46], [-10.58, 8.31, 33.78], [-11.15, 10.06, 30.42], [-9.36, 9.45, 28.74], [-11.17, 10.07, 27.06], [-8.31, 5.91, 50.46], [-10.11, 6.51, 48.78], [-8.31, 5.9, 47.11], [-10.14, 6.49, 43.8], [-8.34, 5.88, 42.12], [-10.14, 6.49, 40.44], [-8.32, 5.89, 37.15], [-10.12, 6.5, 35.46], [-8.32, 5.89, 33.78], [-8.91, 7.63, 30.41], [-7.11, 7.02, 28.74], [-8.91, 7.64, 27.06]], "largest_force_eV_per_A": 0.091}, "notes_on_the_results": {"warnings": ["The joined cell has rearranged, moving an atom of Se in MoSe₂ by 1.7 Å, and another search could end elsewhere.", "Alone, the slab of MoSe₂ has rearranged, moving an atom of Se by 1.8 Å, much as in the joined cell. Its bare levels are that slab's, and the work is measured against it."]}, "run_times": ["structure search with the learned potential PET-MAD and D3 (264 atoms): 745 s on 16 vCPUs (AMD EPYC).", "r²SCAN+rVV10 potentials and edges of a bulk crystal in our DFT code, 2 runs (6 to 12 atoms): 5 to 6 s each on 16 vCPUs (AMD EPYC).", "HSE06 band edges of a bulk crystal in our DFT code, 2 runs (6 to 12 atoms): 9 to 10 s each on 16 vCPUs (AMD EPYC).", "r²SCAN+rVV10 relaxation of a slab in our DFT code, 3 runs (120 to 264 atoms): 233 to 2,952 s each on 16 vCPUs (AMD EPYC).", "r²SCAN+rVV10 single point of a slab in our DFT code, 3 runs (120 to 264 atoms): 76 to 517 s each on 16 vCPUs (AMD EPYC, Intel Xeon)."]}